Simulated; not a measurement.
{"formula": "K2TiH2F8", "space_group": "P2_1/c", "property": "band gap", "method": {"name": "HSE06, without phonons or spin–orbit coupling, but for the values that name the coupling", "program": "dft", "known_error": "We have no test on such crystals, and in our tests on other compounds of early transition metals HSE06 was usually wider than the measured gap, mostly an edge of absorption, by 0.4 to 1.0 eV."}, "notes": ["Coordinates of k are in the reciprocal axes of the conventional cell."], "values": {"band_gap_eV": 7.03, "gap_type": "direct", "valence_top_at": "zone-boundary point k = (0.5, 0, 0)", "conduction_bottom_at": "zone-boundary point k = (0.5, 0, 0)", "least_direct_gap_eV": 7.03, "band_gap_with_spin_orbit_eV": 7.02}, "structure": {"cell": {"a": 5.313, "b": 7.976, "c": 8.53, "beta": 92.21}, "sites": [["K", "4e", 0.4299, 0.188, 0.7121], ["Ti", "2a", 0, 0, 0], ["H", "4e", 0.1357, 0.6597, 0.0522], ["F", "4e", 0.0914, 0.2292, 0.9646], ["F", "4e", 0.1776, 0.0036, 0.1918], ["F", "4e", 0.2864, 0.5695, 0.4021], ["F", "4e", 0.2964, 0.6035, 0.0592]], "relaxed_in": "r²SCAN", "starting_structure": "a guess, made by putting other elements into another crystal's structure, and relaxing or resizing it with learned potentials"}, "ground_state": {"method": "r²SCAN", "program": "dft", "energy_above_hull_meV_per_atom": 1, "band_gap_eV": 5.35, "magnetic_order": "none"}, "notes_on_the_results": {"notes": ["The gap with spin–orbit coupling is HSE06's, less the 0.01 eV that the coupling takes from the gap in r²SCAN on this structure."]}, "run_times": {"this_property": ["HSE06 single point with band energies (26 atoms, 16 k-points, bands at 4 k-points): 13 s on 16 vCPUs (Intel Xeon).", "r²SCAN+SOC single point with band energies (26 atoms, 24 k-points, with a search for the band edges over many further k-points): 18 s on 16 vCPUs (Intel Xeon).", "Together these used 8.3 vCPU-minutes.", "Of these, the runs added for a study of the band edges with spin–orbit coupling (methods run: r²SCAN+SOC) used 4.8 vCPU-minutes.", "A calculation may also rest on runs that weren't added for it."]}}